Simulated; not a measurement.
{"property": "the segregation of a surface solute to a step, and its effect on the step's energy", "crystal": "fcc Cu", "terrace": "(100)", "step": "the step along [011]", "guest": "Pb", "series": ["Solutes at the step along [011] on Cu(100), by the guest", "Pb as a solute at steps, by the surface and its step"], "method": "Plane-wave PAW DFT in VASP 6.6.1, in r²SCAN+rVV10, PBEsol and RPBE, with the datasets Cu and Pb_d (made for PBE), a cutoff of 400 eV and 0.3 eV of first-order Methfessel–Paxton smearing, from which the energies are extrapolated to none. In rVV10, b is 11.95. PBEsol relaxed the atoms, keeping their symmetry, until no force passed 0.016 eV/Å, with rough real-space projectors and 12 k-points in the whole zone. Each method's energy is a single point on that structure, stretched to the method's own bulk lattice, on 39 k-points in PBEsol and as dense a mesh in the others. The runs have no spin. There is no spin–orbit, zero-point or thermal term. No reconstruction was tried, though some real faces and edges have one. The slab is a (9 -1 1) vicinal face of 81 atoms, about 6 layers thick with its lowest 39 atoms held, whose terraces are 11.4 Å wide. It has one guest in each 7.6 Å along the steps. The k-mesh is about 1.4 times as dense each way as our usual one. All sites share that cell and k-mesh, and the single points have a dipole correction.", "definitions": "The guest took the place of one Cu atom in the top layer: in the terrace's middle, in the step's edge, or in its foot, which is the lower terrace's first bare row. It was also added against the step, where the next row would begin, and in each sort of hollow in the terrace's middle. Those slabs have one more Cu atom, which is counted at the bulk metal's energy, as if it came from a kink. Deeper sites, kinks and pairs of guests weren't tried, and any of them may lie lower. The binding is the lowest energy in the terrace's middle less the lowest at the step, so a positive one means that the guest gathers at steps. The ratio of occupancies is the Boltzmann factor of that alone, for dilute guests in equilibrium. The change in the step's energy is for moving one guest from the terraces to each 7.6 Å of step. Distances are PBEsol's, with the edge and the terrace's plane taken at the unrelaxed sites, and neighbours' coordinates are along the step, across it towards the lower terrace, and up from the terrace. A change in the work function is from the clean slab's, is converged only to about 0.04 eV, and is left out where a run's density hadn't settled enough for that.", "known_errors": "This method missed our check against 30 observations of whether a guest gathers at steps, which asked it to beat always guessing steps. The sign of r²SCAN+rVV10's binding was right in 27 of the 29 that it was run on, and PBEsol's and RPBE's in 28 of 30, exactly as many as by that guess. Every wrong sign was that of a binding within about 0.06 eV of zero, and r²SCAN+rVV10's for Fe in Pt compared unlike magnetic states. The test is weak: only two of the observed guests stay on terraces, several were seen as rows and not as single atoms, and it doesn't test the binding's size. Those counts are for our usual k-mesh. On a denser one, r²SCAN+rVV10's binding of S on Cu(100) goes from just under zero to 0.02 eV, which makes that sign wrong too. The cell's size is the largest numerical error that we found. In PBEsol tests of guests on Cu, Mo and Ru, terraces about 1.5 times as wide moved the binding by 0.01 to 0.12 eV, which is 5 to 40% of those over 0.1 eV. From five to seven layers, that of Cu in Mo ranged from 0.30 to 0.35 eV. From five to eight, that of In in Cu fell from 0.13 to 0.09 eV, though on a denser k-mesh only from 0.11 to 0.10. Denser meshes moved four guests' bindings by at most 0.02 eV (17%), but that of S on a thinner slab of Cu(100) from 0.03 to 0.06 eV. For 40 guests on Cu and Ag that we chose for their sensitivity to the mesh, one 1.4 times as dense each way as our usual one moved the bindings by a median of 0.03 eV and by at most 0.05 eV, and those over 0.1 eV by 4 to 30%. On Al, a mesh 1.7 times as dense each way as our usual one moved them by up to 0.05 eV, which took that of Ag from 0.25 to 0.20 eV (20%). Relaxing in each method moved those of In and O on Cu, which have no spin, by under 0.01 eV (5%). In r²SCAN+rVV10 it lowered that of Mo in Cu, whose moment differs between methods, by 0.03 eV (19%). Randomly moved starts found no lower site in four cases.", "binding_to_the_step_eV": {"r²SCAN+rVV10": 0.12, "PBEsol": 0.11, "RPBE": 0.1}, "agreement": "The methods agree on its sign, and their range is 22% of their mean.", "energies_relative_to_that_in_the_terrace_eV": {"in the edge": {"r²SCAN+rVV10": -0.12, "PBEsol": -0.11, "RPBE": -0.1}, "in the foot": {"r²SCAN+rVV10": 0.58, "PBEsol": 0.57, "RPBE": 0.49}, "added against the step": {"r²SCAN+rVV10": -0.04, "PBEsol": -0.01, "RPBE": -0.05}, "added on the terrace": {"r²SCAN+rVV10": 0.33, "PBEsol": 0.37, "RPBE": 0.25}}, "lowest_at_the_step": {"r²SCAN+rVV10": "in the edge", "PBEsol": "in the edge", "RPBE": "in the edge"}, "check_of_the_k_mesh": "On the relaxations' mesh, which is about 2.1 times as coarse each way, PBEsol's binding changes by +26 meV (24%), and its energies relative to the terrace by up to 26 meV.", "log10_of_the_ratio_of_the_best_step_site's_occupancy_to_the_best_terrace_site's": {"25 °C": {"r²SCAN+rVV10": 2.0, "PBEsol": 1.8, "RPBE": 1.6}, "200 °C": {"r²SCAN+rVV10": 1.3, "PBEsol": 1.2, "RPBE": 1.0}, "400 °C": {"r²SCAN+rVV10": 0.9, "PBEsol": 0.8, "RPBE": 0.7}}, "change_in_the_step's_energy_at_this_coverage_meV_per_ang": {"r²SCAN+rVV10": -16, "PBEsol": -14, "RPBE": -12}, "clean_step_energy_from_thicker_slabs_meV_per_ang": {"r²SCAN+rVV10": 71, "PBEsol": 65, "RPBE": 46}, "sites": [{"site": 1, "place": "in the terrace", "nearest_atoms": "4 Cu of the terrace at 2.70 to 2.73 Å and 4 Cu beneath the surface at 3.13 Å", "above_the_terrace's_plane_ang": 0.81, "energy_relative_to_that_in_the_terrace_eV": {"r²SCAN+rVV10": 0.0, "PBEsol": 0.0, "RPBE": 0.0}, "change_in_the_work_function_eV": {"PBEsol": -0.12}, "neighbours_from_the_guest_ang": ["Cu 2.56 -0.02 -0.86", "Cu -2.56 -0.02 -0.86", "Cu 0.00 2.56 -0.86", "Cu 0.00 -2.60 -0.82", "Cu -1.25 1.23 -2.59", "Cu 1.25 1.23 -2.59", "Cu -1.24 -1.28 -2.57", "Cu 1.24 -1.28 -2.57"]}, {"site": 2, "place": "in the edge", "nearest_atoms": "2 Cu of the edge at 2.65 Å, 1 Cu of the terrace at 2.80 Å, 2 Cu of the foot at 2.83 Å and 2 Cu beneath the surface at 2.99 Å", "beyond_the_edge_ang": 0.15, "above_the_edge_ang": 0.53, "energy_relative_to_that_in_the_terrace_eV": {"r²SCAN+rVV10": -0.12, "PBEsol": -0.11, "RPBE": -0.1}, "change_in_the_work_function_eV": {"PBEsol": -0.11}, "neighbours_from_the_guest_ang": ["Cu 2.57 -0.21 -0.61", "Cu -2.57 -0.21 -0.61", "Cu 0.00 -2.74 -0.58", "Cu -1.27 1.16 -2.26", "Cu 1.27 1.16 -2.26", "Cu -1.25 -1.41 -2.32", "Cu 1.25 -1.41 -2.32"]}, {"site": 3, "place": "in the foot", "nearest_atoms": "1 Cu of the terrace at 2.50 Å, 2 Cu of the edge at 2.61 Å and 2 Cu of the foot at 2.84 Å", "beyond_the_edge_ang": 1.92, "above_the_edge_ang": -0.56, "energy_relative_to_that_in_the_terrace_eV": {"r²SCAN+rVV10": 0.58, "PBEsol": 0.57, "RPBE": 0.49}, "neighbours_from_the_guest_ang": ["Cu 0.00 2.14 -1.29", "Cu 1.32 -2.18 0.57", "Cu -1.32 -2.18 0.57", "Cu 2.52 -0.66 -1.14", "Cu -2.52 -0.66 -1.14", "Cu -1.24 0.58 -2.95", "Cu 1.24 0.58 -2.95"]}, {"site": 4, "place": "added against the step", "nearest_atoms": "1 Cu of the edge at 2.72 Å, 2 Cu of the terrace at 2.75 Å and 2 Cu of the foot at 2.79 Å", "beyond_the_edge_ang": 2.6, "above_the_edge_ang": 0.34, "energy_relative_to_that_in_the_terrace_eV": {"r²SCAN+rVV10": -0.04, "PBEsol": -0.01, "RPBE": -0.05}, "neighbours_from_the_guest_ang": ["Cu 0.00 -2.69 -0.40", "Cu -1.27 1.22 -2.11", "Cu 1.27 1.22 -2.11", "Cu -1.30 -1.31 -2.09", "Cu 1.30 -1.31 -2.09"]}, {"site": 5, "place": "added on the terrace", "nearest_atoms": "4 Cu of the terrace at 2.69 Å", "above_the_terrace's_plane_ang": 1.97, "energy_relative_to_that_in_the_terrace_eV": {"r²SCAN+rVV10": 0.33, "PBEsol": 0.37, "RPBE": 0.25}, "neighbours_from_the_guest_ang": ["Cu 1.29 1.27 -1.99", "Cu -1.29 1.27 -1.99", "Cu 1.29 -1.29 -1.97", "Cu -1.29 -1.29 -1.97"]}], "clean_slab_in_PBEsol": {"work_function_eV": 4.59, "atom_of_the_terrace": {"neighbours_within_3.0_ang": 8, "filled_d_states'_centre_relative_to_the_Fermi_level_eV": -2.44}, "atom_of_the_foot": {"neighbours_within_3.0_ang": 10, "filled_d_states'_centre_relative_to_the_Fermi_level_eV": -2.66}, "atom_of_the_edge": {"neighbours_within_3.0_ang": 7, "filled_d_states'_centre_relative_to_the_Fermi_level_eV": -2.41}}, "bulk_lattices_ang": {"r²SCAN+rVV10": {"a": 3.571}, "PBEsol": {"a": 3.57}, "RPBE": {"a": 3.677}}, "run_times": ["r²SCAN+rVV10 fit of a bulk lattice, in VASP (1 atoms): 269 s on 16 vCPUs (AMD EPYC).", "PBEsol fit of a bulk lattice, in VASP (1 atoms): 50 s on 16 vCPUs (AMD EPYC).", "RPBE fit of a bulk lattice, in VASP (1 atoms): 55 s on 16 vCPUs (AMD EPYC).", "PBEsol relaxation of a slab, in VASP (27 atoms): 529 s on 16 vCPUs (AMD EPYC).", "PBEsol relaxation of a slab, in VASP, 5 runs (81 to 82 atoms): 643 to 5,575 s each on 32 vCPUs (AMD EPYC, Intel Xeon).", "PBEsol single point of a slab, in VASP, 7 runs (81 to 82 atoms): 979 to 1,756 s each on 32 vCPUs (AMD EPYC, Intel Xeon).", "r²SCAN+rVV10 single point of a slab, in VASP, 5 runs (81 to 82 atoms): 1,534 to 3,216 s each on 32 vCPUs (AMD EPYC, Intel Xeon).", "RPBE single point of a slab, in VASP, 5 runs (81 to 82 atoms): 1,296 to 2,118 s each on 32 vCPUs (AMD EPYC, Intel Xeon)."]}